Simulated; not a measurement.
{"formula": "Na2Cr2HfS6", "space_group": "C2/m", "property": "effective masses", "method": {"name": "r²SCAN without spin–orbit coupling or phonons, as the bare bands' conductivity masses, averaged over each edge's carriers at 300 K", "program": "The DFT code and BoltzTraP2 26.3.1"}, "notes": ["A carrier's mass is the harmonic mean over directions.", "The distance to the next band is the least at one k-point, among the states within 0.1 eV of the edge.", "The moments are held in their order, which a real crystal may have lost at 300 K. Another order, even of nearly the same energy, can halve or double a heavy mass.", "The remaining notes are on the crystal's structure and ground state.", "r²SCAN can choose the wrong magnetic order, or give one to a crystal that really has none."], "caution": "Some of these results are doubtful; see the notes after them.", "values": {"electron_mass_mₑ": 3.1, "electron_masses_by_direction_mₑ": {"along b": 2.2, "at 2° from a": 2.3, "at 2° from the normal to the ab plane": 14}, "electron_density_of_states_mass_mₑ": 6.0, "effective_density_of_conduction_states_at_300_K_per_cm3": 3.7e+20, "distance_to_the_next_conduction_band_of_its_spin_eV": 0.0, "hole_mass_mₑ": 1.4, "hole_masses_by_direction_mₑ": {"along a": 0.58, "along b": 2.5, "normal to the ab plane": 44}, "hole_density_of_states_mass_mₑ": 5.3, "effective_density_of_valence_states_at_300_K_per_cm3": 3.1e+20, "distance_to_the_next_valence_band_of_its_spin_eV": 0.0}, "structure": {"cell": {"a": 6.15, "b": 10.67, "c": 7.012, "beta": 106.75}, "sites": [["Na", "4g", 0, 0.1644, 0], ["Cr", "4h", 0, 0.3338, 0.5], ["Hf", "2c", 0, 0, 0.5], ["S", "4i", 0.2775, 0, 0.2933], ["S", "8j", 0.2394, 0.1737, 0.7039]], "relaxed_in": "r²SCAN", "starting_structure": "a guess, made by putting other elements into another crystal's structure, and relaxing or resizing it with learned potentials"}, "ground_state": {"method": "r²SCAN", "program": "dft", "energy_above_hull_meV_per_atom": 0, "magnetic_order": "antiferromagnetic"}, "notes_on_the_results": {"notes": ["The magnetic cell is twice as large as the crystal's primitive cell. That folds the bands, so the next band can be the same one, brought from another wavevector.", "The remaining notes are on the crystal's structure and ground state.", "Without a U, the gap in r²SCAN of a compound with moments on an open d shell can be several times too narrow."], "on_the_method": {"known_error": "We have no test on magnets or on bands as narrow as its electrons', whose masses depend strongly on the functional, and whose real carriers often hop as small polarons."}}, "run_times": {"this_property": ["r²SCAN single point with band energies, 6 runs (22 atoms, 96 k-points, spin-polarised): from 45 s (bands at 259 k-points) to 83 s (bands at 320 k-points) on 16 vCPUs, summing to 5.9 min.", "BoltzTraP2, band interpolation and Boltzmann transport (22 atoms, 20 bands, 684 irreducible k-points): 43 s on 4 vCPUs (AMD EPYC).", "Together these used 97 vCPU-minutes."]}}